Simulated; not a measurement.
{"formula": "YScGa", "space_group": "Pnma", "property": "orbital make-up of the electronic states", "method": {"name": "r²SCAN, with Löwdin's projections of the states", "program": "our DFT code", "known_error": "In our tests on 61 crystals, our DFT code and VASP agreed within 0.05 eV on a centre and 1 point on a share nine times in ten, but another choice of orbitals often changes a share by 10 to 60% of itself, and typically moves a centre by 0.1 eV, or by 0.3 for an early metal's d and 0.7 for a metal's p."}, "notes": ["Our DFT code projects the states on free atoms' orbitals, made orthogonal by Löwdin's method, and our own script averages over energy, so counts and shares are approximate.", "A shell's centre is the mean energy of the middle 80% of its filled states, over all its element's atoms, and its marks are the means around their 10% and 90% points. Its count includes its share of the bonds, so a formally empty shell has one too.", "Energies are from the Fermi level, and states are counted down to −17 eV. A shell may have gaps between its marks, so its centre is a mean and needn't be a level. Weight in a distant band can pull a mark far out, and the centre too.", "Densities of states are of both spins, and are converged to about 5%, except beside narrow peaks and in dips. Those at the Fermi level are averaged over about 0.1 eV, so beside a steep edge they take in its tail.", "The rest of the states lies in shells that aren't named, such as most elements' outer s, or in no orbital, as between the atoms. Most metals' empty p shells aren't projected on, so their neighbours' counts and shares take in part of that weight.", "The d shells of Y and Sc are wide enough to take in part of the neighbours' states, so their weight in the filled states and at the Fermi level can be too high.", "The remaining notes are on the crystal's structure and ground state.", "r²SCAN can give a metal moments that are too large, or that the real one lacks, and can choose the wrong order."], "caution": "The crystal's structure or ground state is in some doubt; see the notes after the results.", "structure": {"cell": {"a": 7.64, "b": 4.248, "c": 8.865}, "sites": [["Y", "4c", 0.0302, 0.25, 0.1683], ["Sc", "4c", 0.1379, 0.25, 0.5622], ["Ga", "4c", 0.2662, 0.25, 0.8676]], "relaxed_in": "r²SCAN", "starting_structure": "a guess, made by putting other elements into another crystal's structure, and relaxing or resizing it with learned potentials"}, "values": {"filled_shells": {"Y 4d": {"electrons_per_atom": 2.0, "centre_eV": -1.29, "lower_mark_eV": -4.8, "upper_mark_eV": -0.2}, "Sc 3d": {"electrons_per_atom": 1.7, "centre_eV": -1.11, "lower_mark_eV": -3.9, "upper_mark_eV": -0.2}, "Ga 4s": {"electrons_per_atom": 1.2, "centre_eV": -6.12, "lower_mark_eV": -6.8, "upper_mark_eV": -4.4}, "Ga 4p": {"electrons_per_atom": 2.8, "centre_eV": -1.42, "lower_mark_eV": -2.9, "upper_mark_eV": -0.4}}, "states_at_the_fermi_level_per_eV_per_atom": 0.57, "mean_states_per_eV_per_atom_in_ranges_from_the_fermi_level": {"−1.5 to 0 eV": 1.0, "−0.3 to 0 eV": 0.88, "0 to 0.3 eV": 0.48, "0 to 1.5 eV": 0.93}, "shares_at_the_fermi_level_percent": {"Sc 3d": 38, "Y 4d": 37, "Ga 4p": 19, "the rest": 6}, "states_at_the_fermi_level_per_eV_per_atom_of_its_element": {"Y 4d": 0.63, "Sc 3d": 0.65, "Ga 4s": 0.008, "Ga 4p": 0.32}}, "ground_state": {"method": "r²SCAN", "program": "our DFT code", "energy_above_hull_meV_per_atom": 0, "magnetic_order": "ferromagnetic"}, "notes_on_the_results": {"notes": ["Within 1.5 eV of the Fermi level the density of states, per eV and atom and averaged over about 0.1 eV, is highest (1.46) at +1.05 eV. Within 1.5 eV of the Fermi level it is lowest (0.40) at +0.35 eV.", "The remaining notes are on the crystal's structure and ground state.", "Learned potentials relaxed some other structures of this formula and put them higher, and DFT didn't calculate them, so one may still be lower."]}, "run_times": {"this_property": ["Our DFT code, r²SCAN single point with density of states (12 atoms, 180 k-points, 1,152-point k-mesh for the density of states, spin-polarised): 1.8 min on 16 vCPUs (Intel Xeon)."]}}